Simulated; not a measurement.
{"film": "amorphous In–Ga oxide (In:Ga = 1:5)", "defect": "one added O", "series": "Added O atoms in amorphous In–Ga oxide (In:Ga = 1:5), from site to site", "method": "Plane-wave PAW DFT in our DFT code, at the one k-point (¼, ¼, ¼) and at the film's own fixed lattice. r²SCAN found the structures, with the middle of a smooth cutoff at 330 eV in the searches and then at 540 eV. HSE06, DD-PBE0 and HISS are single points at those structures, at 510 eV. DD-PBE0 has 1/ε∞ = 0.298 of exact exchange, by the film's calculated ε∞, and HISS is a double range-separated hybrid. An even number of electrons was relaxed without spin, and then tested for a lower magnetic state in r²SCAN, but in the hybrids only at a peroxide's saddles with a narrow gap. \"HSE06, relaxed\" is no single point, but has each structure converged again in HSE06. At each charge DFT relaxed starting structures about the site. Where a first round of those gave a form of the wanted sort, with an even number of electrons, a learned potential proposed more. The lowest form of that sort was taken, which needn't be the lowest in the cell. Where hops were searched, it then settled, step by step, into any lower minimum that it reaches with its charge kept, either over less than 0.2 eV or, if that minimum is no hop away, by a way no higher than its lowest hop. The film wasn't annealed about it. At −2 the added O is an oxide ion like the rest, and is taken to be the one that is left over when all O are matched to the perfect film's sites by the least movement. At 0 two O are bonded, as a peroxide. The first starts lay within about 3.5 Å of the chosen O, and were followed wherever they relaxed to. The charge −1, which has one hole within 4.2 Å of the added O, was searched from their forms. A single hole counts as trapped if two atoms have at least 0.45 of its spin in r²SCAN, by Hirshfeld's moments. r²SCAN tends to spread a hole, and to distort the film too little about it. It may find none where a hybrid would, and the hybrids' single points may bind one too weakly. That, or a missed form, would make the correlation energy U too low. So a hole was also relaxed in HSE06 directly, with the metals pushed back from one O near the defect, and the spin set there. It began from r²SCAN's lowest minimum, or from the form with no hole, and r²SCAN's starts may include its result. In \"HSE06, relaxed\", levels and comparisons between sites take the lower of the two forms, unless that hole went over 4.2 Å away. Where it's over 0.1 eV the lower, those comparisons leave out the other methods' values that involve this charge, as a film's means always do. They leave out those values in every method where HSE06's hole didn't stay at the defect, and r²SCAN's lies over 0.2 eV above one that spread or went elsewhere. A hop moves the defect by over 1.5 Å, or changes which anions are bonded to each other. It keeps its charge all the way, and in r²SCAN has a barrier back of at least 0.15 eV. Ways on which the charge leaves for a band weren't aimed at, and don't count. An oxide ion often moves by pushing on the next, so any O within 3 Å of it may make that move. But where the spare's own place moves no more than 1.5 Å, it's called a rearrangement, and isn't ranked among the ion's hops. A peroxide's paths were searched without spin, so a lower one on which its two holes part would be missed. A hop's barrier is r²SCAN's highest saddle over the start, with no zero-point energy or correction for images. Where it has several, those within 0.1 eV of that one were tested too, and some lower ones, as where its prefactor is large. So was every saddle at which a peroxide's bond is over 1.6 Å long, or shared with a third O, as the hybrids raise those. Its rate adds the waiting time over any of them that lengthens the wait by a quarter or more in some method. An untested one may still be the slowest. A rate is along that one way, and counts no time in any minimum but the start. A hop's end may fall further. A single hop may be undone, so these aren't the activation energies of diffusion. Climbing-image nudged elastic bands (NEBs) ran towards the likeliest neighbouring minima. A saddle was sought at each hump, and any that converged was relaxed down both sides, until saddles, or NEBs with no hump, joined the two ends, or a few rounds had run. The lowest hops found are given, with each sort of end in turn. Rates are from harmonic transition-state theory with quantum modes and no thermal expansion, times Skodje and Truhlar's tunnelling factor for a parabolic barrier. A prefactor is one saddle's rate divided by exp(−barrier/kT), so it includes the zero-point energy, which the barrier leaves out. Every method's rate has r²SCAN's prefactor, in which any other mode within 15 cm⁻¹ of zero counts as 15. The modes are the whole cell's, at the lower cutoff. Structures and charges are r²SCAN's. A way that was still unjoined after a few rounds of NEBs was dropped, unless those put it under every joined hop, in which case more were run. In, Ga and Zn count as bonded to O, F or N within 2.65, 2.35 and 2.5 Å, and to Cl within 0.35 more. Two anions are bonded within 2.1 Å, or 2.3 with Cl. A metal's count of O leaves out an added O₂. Its bond to O is broken or made if it passes that length by 0.15 Å on both sides.", "film's_making": "The film is modelled by 8 cubic, periodic and stoichiometric cells of 180 atoms, with no surface and no hydrogen of their own. A learned potential cooled each from a melt, at 10 K/ps from 1,900 to 700 K, at no pressure. r²SCAN relaxed the cells to zero pressure, though a cube keeps a shear stress of about 1 GPa, and aged them: it put a vacancy (neutral, and +2) or a proton at each O, or a hydride beside each metal atom, relaxed, undid that and relaxed again, and kept any form that was over 0.04 eV lower with no O–O or metal–metal bond. A wider search can still find lower ones. A sputtered or ALD film isn't made so, and its structure may differ.", "known_errors": "At 14 sites of seven such defects in two compositions, r²SCAN's search was repeated with about twice the starts and paths. Two, of F and Cl in an O's place, found lower starts and hadn't ended. Of the others' 14 lowest barriers, eight stayed within 0.05 eV, and six fell, by 3 to 23%, so a lower hop is often missed. Converged again in cells four times as large, in r²SCAN at the lower cutoff, 13 barriers moved by 0.06 eV (root mean square; 4% of their mean), and one of them by about 20%. Another, which moves 26 atoms, didn't converge there. At the same structures, 94 r²SCAN barriers, none of them O₂'s, differed in VASP by 0.05 eV (root mean square; 4% of their mean), and the oxide ion's by 9%. Against the RPA at the same structures, 131 barriers of F, Cl, N₂ and the oxide ion differed by 8% in r²SCAN, 4% in HSE06, 5% in DD-PBE0 and 14% in HISS (root mean squares, over their mean of 1.3 eV). But 31 of a peroxide were on average 5% under the RPA's in r²SCAN, and 28% over it in HSE06, 33% in DD-PBE0 and 55% in HISS. These defects' prefactors weren't tested, and nor was the harmonic approximation.", "lab_check": "We know of no measured barrier or rate that is surely this defect's, so these values are unchecked.", "cell": {"atoms": "In12 Ga60 O108", "side_Å": 12.96, "film's_density_g/cm³": 5.5}, "site": "cell 5, site 119, an O that was chosen at random, apart from its cell's others", "charges": [{"charge": "−2", "start": {"it_is": "an oxide ion", "its_anions": [{"atom": "O", "its_metals_(and_how_many_O_each_has)": "Ga at 1.84 Å (4 O), In at 2.06 Å (5 O), In at 2.08 Å (5 O)", "Bader_charge_e": -1.28}]}, "other_charges'_lowest_forms,_with_electrons_at_the_conduction_edge": {"0": {"away_Å": 7.3, "over_this_start,_with_that_move_but_no_barrier_eV": {"r²SCAN": 2.31, "HSE06": 2.73, "DD-PBE0": 3.77, "HISS": 3.68, "HSE06, relaxed": 2.81}}, "−1": {"away_Å": 2.8, "over_this_start,_with_that_move_but_no_barrier_eV": {"r²SCAN": 1.41, "HSE06": 1.81, "DD-PBE0": 2.33, "HISS": 2.33, "HSE06, relaxed": 1.86}}}, "search": "22 relaxations at neighbouring places, 23 NEBs and 22 saddles, some of which may be the same", "hops": [{"hop": "the spare oxide ion moves on", "found_by": "the search from cell 5, site 147, which reached this same start", "the_spare's_place_moves,_whichever_O_takes_it,_by_Å": 8.41, "saddles_on_the_way": 5, "film's_change": {"furthest_move": "O by 1.94 Å", "move_over_0.5_Å": "6 O and 1 In", "bonds_broken": "2 In–O and 5 Ga–O", "bonds_made": "2 In–O and 5 Ga–O"}, "saddle": {"its_unstable_mode_moves_most": "O", "moving_O's_metals": "Ga at 1.77 Å (4 O), Ga at 1.81 Å (4 O)", "atoms_within_3.5_Å_of_the_moving_O_xyz": "O 0.00 0.00 0.00; Ga -0.09 1.71 0.48; Ga -0.42 -1.72 -0.35; Ga 1.67 -1.07 1.38; O 1.46 -1.98 -0.34; O 0.47 -0.26 2.70; O -1.63 -2.24 1.02; O 1.27 2.67 -0.48; O -1.71 2.54 0.21; O 0.67 2.26 2.06; O -1.81 -0.71 -2.54; O 0.03 1.78 -2.94", "imaginary_wavenumber_cm⁻¹": 100}, "end": {"it_is": "an oxide ion", "its_anions": [{"atom": "O", "its_metals_(and_how_many_O_each_has)": "Ga at 1.82 Å (4 O), Ga at 1.83 Å (5 O), In at 2.09 Å (6 O)", "Bader_charge_e": -1.28}]}, "end_over_the_start_eV": {"r²SCAN": 0.48, "HSE06": 0.56, "DD-PBE0": 0.6, "HISS": 0.71, "HSE06, relaxed": 0.55}, "barrier_eV": {"r²SCAN": 0.8, "HSE06": 0.88, "DD-PBE0": 0.91, "HISS": 1.0, "HSE06, relaxed": 0.87}, "barrier's_range_across_methods": {"eV": 0.2, "percent_of_their_mean": 22}, "zero-point_change_eV": -0.05, "other_saddles_that_slow_it": [{"over_r²SCAN's_highest_eV": {"r²SCAN": -0.02, "HSE06": 0.01, "DD-PBE0": 0.03, "HISS": 0.09}, "imaginary_wavenumber_cm⁻¹": 89, "zero-point_change_eV": -0.07, "prefactor_THz": {"100 °C": 180.0, "250 °C": 140.0, "400 °C": 120.0}}], "rates": {"100 °C": {"prefactor_THz": 33.0, "log10_of_the_rate_per_second": {"r²SCAN": 2.7, "HSE06": 1.6, "DD-PBE0": 1.0, "HISS": -0.5, "HSE06, relaxed": 1.7}, "range_in_decades": 3.2}, "250 °C": {"prefactor_THz": 28.0, "log10_of_the_rate_per_second": {"r²SCAN": 5.7, "HSE06": 4.9, "DD-PBE0": 4.5, "HISS": 3.5, "HSE06, relaxed": 5.0}, "range_in_decades": 2.2}, "400 °C": {"prefactor_THz": 26.0, "log10_of_the_rate_per_second": {"r²SCAN": 7.4, "HSE06": 6.7, "DD-PBE0": 6.5, "HISS": 5.7, "HSE06, relaxed": 6.8}, "range_in_decades": 1.7}}, "notes": ["Its rates count the other saddle given too, while the barrier and the prefactor beside them are those of r²SCAN's highest alone. A height over it is from single points at both saddles, as the search left them, with spin tested only at a narrow gap. Relaxed HSE06 takes HSE06's."]}, {"hop": "the spare oxide ion moves on", "found_by": "the search from cell 5, site 147, which reached this same start", "the_spare's_place_moves,_whichever_O_takes_it,_by_Å": 4.28, "saddles_on_the_way": 3, "film's_change": {"furthest_move": "O by 1.81 Å", "move_over_0.5_Å": "11 O, 2 In and 3 Ga", "bonds_broken": "2 In–O and 7 Ga–O", "bonds_made": "4 In–O and 10 Ga–O"}, "saddle": {"its_unstable_mode_moves_most": "O", "moving_O's_metals": "Ga at 1.81 Å (4 O), In at 2.10 Å (5 O), In at 2.29 Å (5 O)", "atoms_within_3.5_Å_of_the_moving_O_xyz": "O 0.00 0.00 0.00; Ga 0.39 0.37 1.72; In 0.06 1.70 -1.23; In 0.83 -1.56 -1.46; O -1.13 -0.84 -1.92; Ga -2.34 -0.81 -0.48; O 2.44 1.01 -0.22; O -1.72 -1.81 1.05; O -1.49 2.47 -0.07; O 1.88 -0.62 2.23; O 1.08 -2.85 0.13; O -0.98 0.21 2.94; O 0.82 2.18 2.08; Ga -0.62 -3.27 0.76; O 1.47 1.53 -2.74; Ga 3.32 -0.28 0.99; O -3.41 0.67 -0.18", "imaginary_wavenumber_cm⁻¹": 64}, "end": {"it_is": "an oxide ion", "its_anions": [{"atom": "O", "its_metals_(and_how_many_O_each_has)": "Ga at 1.83 Å (5 O), Ga at 1.89 Å (5 O), In at 2.07 Å (6 O)", "Bader_charge_e": -1.28}]}, "end_over_the_start_eV": {"r²SCAN": 0.36, "HSE06": 0.33, "DD-PBE0": 0.29, "HISS": 0.25, "HSE06, relaxed": 0.31}, "barrier_eV": {"r²SCAN": 0.93, "HSE06": 0.91, "DD-PBE0": 0.9, "HISS": 0.93, "HSE06, relaxed": 0.9}, "barrier's_range_across_methods": {"eV": 0.03, "percent_of_their_mean": 3}, "zero-point_change_eV": 0.01, "rates": {"100 °C": {"prefactor_THz": 9.4, "log10_of_the_rate_per_second": {"r²SCAN": 0.4, "HSE06": 0.7, "DD-PBE0": 0.8, "HISS": 0.4, "HSE06, relaxed": 0.8}, "range_in_decades": 0.4}, "250 °C": {"prefactor_THz": 11.0, "log10_of_the_rate_per_second": {"r²SCAN": 4.1, "HSE06": 4.3, "DD-PBE0": 4.4, "HISS": 4.1, "HSE06, relaxed": 4.3}, "range_in_decades": 0.3}, "400 °C": {"prefactor_THz": 12.0, "log10_of_the_rate_per_second": {"r²SCAN": 6.1, "HSE06": 6.3, "DD-PBE0": 6.3, "HISS": 6.1, "HSE06, relaxed": 6.3}, "range_in_decades": 0.2}}, "notes": ["Much of the cell rearranges on the way, so its barrier and prefactor may depend strongly on the cell's size."]}, {"hop": "the spare oxide ion moves on", "the_spare's_place_moves,_whichever_O_takes_it,_by_Å": 3.78, "saddles_on_the_way": 1, "film's_change": {"furthest_move": "O by 1.55 Å", "move_over_0.5_Å": "4 O", "bonds_broken": "3 Ga–O", "bonds_made": "2 Ga–O"}, "saddle": {"its_unstable_mode_moves_most": "O", "moving_O's_metals": "Ga at 1.88 Å (5 O), In at 2.15 Å (5 O), Ga at 2.29 Å (5 O)", "atoms_within_3.5_Å_of_the_moving_O_xyz": "O 0.00 0.00 0.00; Ga -0.38 0.83 1.64; In -0.69 -0.44 -1.99; Ga 1.05 1.84 -0.86; Ga -0.80 -2.18 0.94; O -0.30 -1.02 2.38; O 0.70 2.37 0.86; O -0.21 1.54 -2.14; O 1.05 -2.51 0.70; O -2.37 -1.25 -1.02; O 1.03 -1.54 -2.23; O -2.04 1.79 1.48; Ga 2.08 -2.19 -0.82; O 2.59 1.12 -1.89; Ga 1.56 -1.85 2.40; O 3.34 -1.03 0.00", "imaginary_wavenumber_cm⁻¹": 188}, "end": {"it_is": "an oxide ion", "its_anions": [{"atom": "O", "its_metals_(and_how_many_O_each_has)": "Ga at 1.89 Å (5 O), Ga at 1.93 Å (5 O), In at 2.18 Å (5 O)", "Bader_charge_e": -1.32}]}, "end_over_the_start_eV": {"r²SCAN": 0.79, "HSE06": 0.9, "DD-PBE0": 0.98, "HISS": 1.11, "HSE06, relaxed": 0.89}, "barrier_eV": {"r²SCAN": 1.06, "HSE06": 1.17, "DD-PBE0": 1.23, "HISS": 1.37, "HSE06, relaxed": 1.16}, "barrier's_range_across_methods": {"eV": 0.32, "percent_of_their_mean": 26}, "zero-point_change_eV": -0.06, "rates": {"100 °C": {"prefactor_THz": 76.0, "log10_of_the_rate_per_second": {"r²SCAN": -0.4, "HSE06": -1.9, "DD-PBE0": -2.8, "HISS": -4.6, "HSE06, relaxed": -1.8}, "range_in_decades": 4.3}, "250 °C": {"prefactor_THz": 61.0, "log10_of_the_rate_per_second": {"r²SCAN": 3.6, "HSE06": 2.5, "DD-PBE0": 1.9, "HISS": 0.6, "HSE06, relaxed": 2.6}, "range_in_decades": 3.0}, "400 °C": {"prefactor_THz": 56.0, "log10_of_the_rate_per_second": {"r²SCAN": 5.8, "HSE06": 5.0, "DD-PBE0": 4.5, "HISS": 3.5, "HSE06, relaxed": 5.1}, "range_in_decades": 2.4}}}, {"hop": "the spare oxide ion moves on", "the_spare's_place_moves,_whichever_O_takes_it,_by_Å": 3.32, "saddles_on_the_way": 2, "film's_change": {"furthest_move": "O by 3.32 Å", "move_over_0.5_Å": "4 O and 1 In", "bonds_broken": "2 In–O and 3 Ga–O", "bonds_made": "3 In–O and 3 Ga–O"}, "saddle": {"its_unstable_mode_moves_most": "O", "moving_O's_metals": "Ga at 1.82 Å (5 O), In at 1.96 Å (6 O)", "atoms_within_3.5_Å_of_the_moving_O_xyz": "O 0.00 0.00 0.00; Ga -1.22 -0.74 -1.12; In 0.09 1.76 0.86; O 0.04 -2.13 -1.44; O -1.11 0.83 -2.25; O -2.18 -1.44 0.43; O 1.32 -2.19 0.72; O 2.07 1.35 1.26; Ga 2.09 -1.65 -0.88; Ga -1.96 -0.73 2.06; O 2.48 0.01 -1.58; In 0.89 0.83 -2.78; O -1.40 1.09 2.48; O 1.38 2.48 -1.14; Ga -0.27 -3.21 0.13; O -1.64 2.83 0.03; Ga 2.93 1.43 -0.41; Ga -2.12 2.20 -1.62", "imaginary_wavenumber_cm⁻¹": 101}, "end": {"it_is": "an oxide ion", "its_anions": [{"atom": "O", "its_metals_(and_how_many_O_each_has)": "Ga at 1.91 Å (5 O), Ga at 2.06 Å (5 O), In at 2.10 Å (6 O), In at 2.31 Å (7 O)", "Bader_charge_e": -1.31}]}, "end_over_the_start_eV": {"r²SCAN": 1.21, "HSE06": 1.32, "DD-PBE0": 1.37, "HISS": 1.5, "HSE06, relaxed": 1.31}, "barrier_eV": {"r²SCAN": 1.42, "HSE06": 1.5, "DD-PBE0": 1.54, "HISS": 1.64, "HSE06, relaxed": 1.5}, "barrier's_range_across_methods": {"eV": 0.22, "percent_of_their_mean": 15}, "zero-point_change_eV": -0.03, "rates": {"100 °C": {"prefactor_THz": 130.0, "log10_of_the_rate_per_second": {"r²SCAN": -5.0, "HSE06": -6.2, "DD-PBE0": -6.7, "HISS": -8.0, "HSE06, relaxed": -6.2}, "range_in_decades": 3.0}, "250 °C": {"prefactor_THz": 130.0, "log10_of_the_rate_per_second": {"r²SCAN": 0.5, "HSE06": -0.4, "DD-PBE0": -0.8, "HISS": -1.7, "HSE06, relaxed": -0.4}, "range_in_decades": 2.2}, "400 °C": {"prefactor_THz": 130.0, "log10_of_the_rate_per_second": {"r²SCAN": 3.5, "HSE06": 2.9, "DD-PBE0": 2.5, "HISS": 1.8, "HSE06, relaxed": 2.9}, "range_in_decades": 1.7}}}], "barriers_of_the_other_hops_that_were_found,_in_r²SCAN_at_the_lower_cutoff_eV": [1.6, 1.97, 2.06]}, {"charge": "0", "start": {"it_is": "a peroxide ion", "bonds": ["O–O at 1.458 Å"], "its_anions": [{"atom": "O", "its_metals_(and_how_many_O_each_has)": "Ga at 1.86 Å (5 O), Ga at 2.35 Å (6 O)", "Bader_charge_e": -0.68}, {"atom": "O", "its_metals_(and_how_many_O_each_has)": "Ga at 2.04 Å (5 O), Ga at 2.19 Å (5 O), In at 2.32 Å (6 O)", "Bader_charge_e": -0.73}]}, "other_charges'_lowest_forms,_with_electrons_at_the_conduction_edge": {"−1": {"away_Å": 4.7, "over_this_start,_with_that_move_but_no_barrier_eV": {"r²SCAN": -0.9, "HSE06": -0.92, "DD-PBE0": -1.44, "HISS": -1.35, "HSE06, relaxed": -0.95}}, "−2": {"away_Å": 7.3, "over_this_start,_with_that_move_but_no_barrier_eV": {"r²SCAN": -2.31, "HSE06": -2.73, "DD-PBE0": -3.77, "HISS": -3.68, "HSE06, relaxed": -2.81}}}, "search": "39 relaxations at neighbouring places, 27 NEBs and 31 saddles, some of which may be the same", "hops": [{"hop": "the O–O bond passes to another pair of O", "saddles_on_the_way": 2, "film's_change": {"furthest_move": "Ga by 1.42 Å", "move_over_0.5_Å": "2 Ga and 2 O", "bonds_broken": "4 Ga–O", "bonds_made": "4 Ga–O"}, "saddle": {"its_unstable_mode_moves_most": "O", "bonds": ["O–O at 1.967 Å", "O–O at 1.948 Å"], "its_anions": [{"atom": "O", "its_metals_(and_how_many_O_each_has)": "Ga at 1.86 Å (5 O), Ga at 2.15 Å (6 O)", "Bader_charge_e": -0.7}, {"atom": "O", "its_metals_(and_how_many_O_each_has)": "Ga at 1.83 Å (4 O), Ga at 1.96 Å (5 O), In at 2.60 Å (6 O)", "Bader_charge_e": -1.04}, {"atom": "O", "its_metals_(and_how_many_O_each_has)": "Ga at 1.97 Å (5 O), Ga at 1.99 Å (5 O), In at 2.27 Å (6 O)", "Bader_charge_e": -1.05}], "moving_O's_metals": "Ga at 1.86 Å (5 O), Ga at 2.15 Å (6 O)", "atoms_within_3.5_Å_of_the_moving_O_xyz": "O 0.00 0.00 0.00; Ga 0.57 -1.70 -0.52; O 1.91 -0.37 0.13; O -1.88 -0.25 -0.53; Ga -0.12 0.99 1.91; Ga -1.77 1.54 -0.87; O -1.11 2.24 0.73; O -0.33 -1.68 -2.18; O -0.50 -2.86 0.40; O 1.38 2.09 1.63; O 0.61 -0.46 2.89; O -1.92 -0.22 2.31; O -0.40 2.33 -1.92; In 0.68 3.02 -0.14; Ga -2.25 -1.60 -1.90; In -2.33 -2.07 1.27", "imaginary_wavenumber_cm⁻¹": 334}, "end": {"it_is": "a peroxide ion", "bonds": ["O–O at 1.489 Å"], "its_anions": [{"atom": "O", "its_metals_(and_how_many_O_each_has)": "Ga at 1.92 Å (5 O), Ga at 2.11 Å (6 O)", "Bader_charge_e": -0.71}, {"atom": "O", "its_metals_(and_how_many_O_each_has)": "Ga at 1.89 Å (4 O), Ga at 2.15 Å (5 O)", "Bader_charge_e": -0.73}]}, "end_over_the_start_eV": {"r²SCAN": 0.73, "HSE06": 0.72, "DD-PBE0": 0.71, "HISS": 0.7, "HSE06, relaxed": 0.72}, "barrier_eV": {"r²SCAN": 1.39, "HSE06": 1.83, "DD-PBE0": 1.96, "HISS": 2.23, "HSE06, relaxed": 1.82}, "barrier's_range_across_methods": {"eV": 0.84, "percent_of_their_mean": 46}, "zero-point_change_eV": -0.06, "rates": {"100 °C": {"prefactor_THz": 78.0, "log10_of_the_rate_per_second": {"r²SCAN": -4.9, "HSE06": -10.9, "DD-PBE0": -12.6, "HISS": -16.3, "HSE06, relaxed": -10.7}, "range_in_decades": 11.4}, "250 °C": {"prefactor_THz": 57.0, "log10_of_the_rate_per_second": {"r²SCAN": 0.4, "HSE06": -3.9, "DD-PBE0": -5.1, "HISS": -7.7, "HSE06, relaxed": -3.8}, "range_in_decades": 8.1}, "400 °C": {"prefactor_THz": 50.0, "log10_of_the_rate_per_second": {"r²SCAN": 3.3, "HSE06": 0.0, "DD-PBE0": -1.0, "HISS": -3.0, "HSE06, relaxed": 0.1}, "range_in_decades": 6.3}}}], "barriers_of_the_other_hops_that_were_found,_in_r²SCAN_at_the_lower_cutoff_eV": [1.51, 1.8, 1.86, 1.87, 1.99, 1.99, 2.46, 2.69], "notes": ["While its hops were searched, it settled 0.27 eV under the first search's lowest form, in r²SCAN, and they start from there.", "In r²SCAN, HSE06, DD-PBE0, HISS and relaxed HSE06, another charge's lowest form lies under the top of every hop that was found, so it may sooner change its charge in a film that has free electrons. Doing so in place may take more."]}], "note_on_the_runs": "A run of rough relaxations has up to four, with the time of all and the steps of the longest.", "run_times": ["rough r²SCAN relaxations of a search, in our DFT code, 36 runs (181 atoms): 208 to 2,564 s each on 4 vCPUs (AMD EPYC, Intel Xeon).", "rough r²SCAN bands, with their saddles and descents, in our DFT code, 77 runs (181 atoms): 234 to 7,376 s each on 4 vCPUs (AMD EPYC, Intel Xeon).", "r²SCAN saddle search and single point, in our DFT code, 5 runs (181 atoms): 198 to 610 s each on 8 vCPUs (AMD EPYC, Intel Xeon).", "single points in HSE06, DD-PBE0, HISS, with the search for lower states, in our DFT code, 10 runs (181 atoms): 41 to 69 s each on one H100.", "HSE06 saddle search and single point, in our DFT code, 5 runs (181 atoms): 31 to 42 s each on one H100.", "r²SCAN relaxation and single point, in our DFT code, 5 runs (181 atoms): 149 to 469 s each on 8 vCPUs (AMD EPYC, Intel Xeon).", "HSE06 relaxation and single point, in our DFT code, 5 runs (181 atoms): 21 to 26 s each on one H100.", "the whole cell's rough r²SCAN force constants, by finite differences, in our DFT code, 9 runs (181 atoms): 194 to 326 s each on one H100.", "single points in r²SCAN, HSE06, DD-PBE0, HISS, with the search for lower states, in our DFT code, 2 runs (181 atoms): 44 to 46 s each on one H100."]}